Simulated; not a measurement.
{"series": "Thermal ALD on Cu(111) from Cu(hfac)2", "what_changes": "the co-reactant", "about": "These values are gathered from the members' own records, and the series may have further members that aren't given here. A pair of members is compared in the methods that have both. The methods disagree on it if two put it in opposite orders, each by more than any stated margin, and it's otherwise too close to tell if one is within that margin. Signs are counted likewise. A percentage is null where the mean size is within the margin. Agreement between methods doesn't show that they're right.", "quantities": [{"quantity": "the lowest temperature at which the film grows, limited or not, in K", "methods_and_checks": ["Our own mean-field simulations of thermal ALD on one face of the film, every 25 °C from 50 to 650 °C, with rate constants from plane-wave DFT: rev-vdW-DF2's structures and vibrations, and each functional's single points. Doses are 10 Pa of the precursor for 2 s and 100 Pa of each co-reactant for 10 s. optB88-vdW is close kin to rev-vdW-DF2, and RPBE has no dispersion, which can give a molecule a false barrier to landing. The model has only the film's own surface and buries free carbon only where a quantity says so, so it can miss the decomposition that ends a real window. It assumes that by-products never return, so that an uphill cycle can run, that a dose of Si or B limits itself, and that just one layer of a compound film can react in a cycle, and mixes freely. It also assumes that H and a co-reactant's own species don't crowd the precursor's, though in DFT's layers they do. Many windows rest on that, so a note gives rev-vdW-DF2's value with shared crowding where it differs. Each cycle has its own list of steps, whose choice can change a carbon-bearing precursor's growth hundreds of times, and decide whether there is any. A full layer can jam, since a step's products need their whole size in it, which can give a false lack of growth. Growth can be very sensitive to those sizes: making one residue 7% smaller cut one cycle's a hundredfold, and giving fragments that differ only in H their own sizes, in place of one, moved some onsets by over 200 K, in several functionals alike. Growth counts as the film's where it's near its composition, the precursor doesn't go on depositing with its residues, and no one foreign solid stays favoured, with over one atom a nm² of its foreign elements on the face, through all the doses (in unlimited growth, the precursor's) of the last cycle, or of most of the last ones where they swing. One usually is after some dose, so a real film may be impure. Growth doesn't count as self-limited where a longer dose of the precursor, or of a co-reactant with Al or Zn, was found to raise the deposit steeply, to several layers. All four functionals put every checked deposition from a halide, a carbonyl or RuO4 too far uphill, by about half of its enthalpy's mean size, so a lack of growth, or etching, may be false even where they agree. This model missed our pass mark against published processes (70% of each outcome right, and temperatures within 50 K, better than guessing their median and 75% in order). So did an earlier version, whose cases guided its changes. It ran at its own doses, on flat faces, and is fitted to no case, but wasn't built blind to any. Growth counted, self-limited or not, at any temperature that the paper tried, unless one foreign solid stayed favoured. The figures are rev-vdW-DF2's. Its new cases are too few for a pass. Of 6 processes that grew the metal, it grew it in 3, but all of those are just old cases with one more dose. In 6 that grew an oxide or a nitride, it grew no metal, but nothing else either. For 7 precursors, its temperatures of decomposition were a mean 219 K from the published ones (42% of the absolute temperature; +162 K with its sign), or 120 K (23%; +40 K) if their carbon can become graphite, against 85 K for guessing their median. Many of the published ones are only upper bounds, and one is disputed. On the old cases, which are no test of the changes, it grew the metal in 19 of the 24 that did (RPBE in 4, and rev-vdW-DF2 in 2 if every adsorbate crowds every other), and wrongly in 3 of the 11 that didn't. It was off by 78 K (16%; +58 K) in 18 lowest reported temperatures of growth, against 47 K for guessing, and by 267 K (50%; +255 K) in 8 of decomposition, or 126 K (24%; +37 K) with graphite, against 86 K. Temperatures outside 50 to 650 °C count as those ends, and without graphite 9 of the 15 precursors didn't decompose below 650 °C. Most of the processes that grew the metal burn the ligands of Ru, Rh or Ir, and none confirms the model's growth from a chloride, or of a silicide or an aluminide. The model also missed our pass mark on published processes for Co, Cu, Ni, Pt, W and four nitrides, with no silicide or aluminide among them. They were listed beforehand, but the model was then changed after runs on closely related cycles, and a few weren't calculated. In rev-vdW-DF2 it grew the metal in 13 of 15 that did (7 if every adsorbate crowds every other, and 4 in RPBE), though two of those were only a Cu precursor's own decomposition. The count stayed at 13 until more of nitrogen's steps were added, which made it 14, but that came after these results had been seen, so the gain is no test. It grew the metal in just 2 of 12 more that had been set aside as poorer tests. It grew a conducting nitride in 2 of 10 that did, and only from 450 °C. Of 28 that gave an oxide, another nitride or nothing, it wrongly grew the conductor in 11 (4 with that crowding), and nothing in 14. With O₂ or O₃ as the only co-reactant, all 12 processes of Co, Cu, Ni and W really gave oxides, but it gave the metal in 7. It was off by a mean 122 K (23% of the absolute temperature; +89 K with its sign) in 11 lowest reported temperatures of growth, most of all on the nitrides, against 79 K for guessing their median. In 11 temperatures of decomposition, many only bounds and none on Cu or Ni, it was off by 264 K (51%; +264 K), or 135 K (26%; +84 K) with graphite, against 66 K. Those figures count as 650 °C the 2 that didn't grow below that, and the 7 that didn't decompose (1 with graphite)."], "members": [{"member": "(CH3)2NNH2", "note": "None up to 923 K in RPBE. With shared crowding, none. How much of it would form wasn't calculated. As the precursor lands, a ligand already lets go of much of its hold on the metal, so its binding includes that, and its first barriers aren't those of the whole molecule. Whether a search finds such a form is partly chance, and can make similar precursors' binding differ by over 2 eV. The precursor's carbon has no sink in the model's main runs, so any that stays shuts the face, and limits the growth by assumption. A lack of deposition by the precursor alone, or a window's upper end, is therefore no sign that it's stable. In the other limit, if its carbon can also become graphite with no barrier, which may be too easy, the precursor alone still stops up to 650 °C in rev-vdW-DF2. Other residues, or fragments that don't reach bare C, can still shut the face, so that is no sign of stability either. At 200 to 250 °C in r²SCAN+rVV10 the cycles don't settle, but swing, and their mean is given. Such swings need the model's uniform layer, and may not be real. Near or below the simulated amounts of NH* and N*, DFT's layers rebuild the face or react, so their saturation is unsure, and a real face may go on reacting.", "rev-vdW-DF2": 748.0, "r²SCAN+rVV10": 898.0, "optB88-vdW": 623.0}, {"member": "(CH3)3CNH2", "note": "None up to 923 K in rev-vdW-DF2, r²SCAN+rVV10, optB88-vdW and RPBE. As the precursor lands, a ligand already lets go of much of its hold on the metal, so its binding includes that, and its first barriers aren't those of the whole molecule. Whether a search finds such a form is partly chance, and can make similar precursors' binding differ by over 2 eV. The precursor's carbon has no sink in the model's main runs, so any that stays shuts the face, and limits the growth by assumption. A lack of deposition by the precursor alone, or a window's upper end, is therefore no sign that it's stable. In the other limit, if its carbon can also become graphite with no barrier, which may be too easy, the precursor alone still stops up to 650 °C in rev-vdW-DF2. Other residues, or fragments that don't reach bare C, can still shut the face, so that is no sign of stability either."}, {"member": "Al(CH3)3", "note": "None up to 923 K in rev-vdW-DF2, r²SCAN+rVV10 and RPBE. The cycles already deposit from 498 K in rev-vdW-DF2 (solid C) and 398 K in r²SCAN+rVV10 (solid C), and only the favouring of that solid keeps this from counting. How much of it would form wasn't calculated. As the precursor lands, a ligand already lets go of much of its hold on the metal, so its binding includes that, and its first barriers aren't those of the whole molecule. Whether a search finds such a form is partly chance, and can make similar precursors' binding differ by over 2 eV. The precursor's carbon has no sink in the model's main runs, so any that stays shuts the face, and limits the growth by assumption. A lack of deposition by the precursor alone, or a window's upper end, is therefore no sign that it's stable. In the other limit, if its carbon can also become graphite with no barrier, which may be too easy, the precursor alone still stops up to 650 °C in rev-vdW-DF2. Other residues, or fragments that don't reach bare C, can still shut the face, so that is no sign of stability either. ", "optB88-vdW": 348.0}, {"member": "AlH3(N(CH3)3)", "note": "None up to 923 K in rev-vdW-DF2, r²SCAN+rVV10, optB88-vdW and RPBE. As the precursor lands, a ligand already lets go of much of its hold on the metal, so its binding includes that, and its first barriers aren't those of the whole molecule. Whether a search finds such a form is partly chance, and can make similar precursors' binding differ by over 2 eV. The precursor's carbon has no sink in the model's main runs, so any that stays shuts the face, and limits the growth by assumption. A lack of deposition by the precursor alone, or a window's upper end, is therefore no sign that it's stable. In the other limit, if its carbon can also become graphite with no barrier, which may be too easy, the precursor alone still stops up to 650 °C in rev-vdW-DF2. Other residues, or fragments that don't reach bare C, can still shut the face, so that is no sign of stability either."}, {"member": "B2H6", "note": "None up to 923 K in RPBE. Perhaps lower in rev-vdW-DF2, r²SCAN+rVV10 and optB88-vdW. As the precursor lands, a ligand already lets go of much of its hold on the metal, so its binding includes that, and its first barriers aren't those of the whole molecule. Whether a search finds such a form is partly chance, and can make similar precursors' binding differ by over 2 eV. The precursor's carbon has no sink in the model's main runs, so any that stays shuts the face, and limits the growth by assumption. A lack of deposition by the precursor alone, or a window's upper end, is therefore no sign that it's stable. In the other limit, if its carbon can also become graphite with no barrier, which may be too easy, the precursor alone still stops up to 650 °C in rev-vdW-DF2. Other residues, or fragments that don't reach bare C, can still shut the face, so that is no sign of stability either.", "rev-vdW-DF2": 323.0, "r²SCAN+rVV10": 323.0, "optB88-vdW": 323.0}, {"member": "CH3CH(CH3)OH", "note": "None up to 923 K in rev-vdW-DF2, r²SCAN+rVV10, optB88-vdW and RPBE. As the precursor lands, a ligand already lets go of much of its hold on the metal, so its binding includes that, and its first barriers aren't those of the whole molecule. Whether a search finds such a form is partly chance, and can make similar precursors' binding differ by over 2 eV. The precursor's carbon has no sink in the model's main runs, so any that stays shuts the face, and limits the growth by assumption. A lack of deposition by the precursor alone, or a window's upper end, is therefore no sign that it's stable. In the other limit, if its carbon can also become graphite with no barrier, which may be too easy, the precursor alone still stops up to 650 °C in rev-vdW-DF2. Other residues, or fragments that don't reach bare C, can still shut the face, so that is no sign of stability either."}, {"member": "CH3CH2I and then H2", "note": "None up to 923 K in RPBE. Perhaps lower in rev-vdW-DF2. With shared crowding, 698 K. The cycles already deposit from 398 K in optB88-vdW (solid C), and only the favouring of that solid keeps this from counting. How much of it would form wasn't calculated. As the precursor lands, a ligand already lets go of much of its hold on the metal, so its binding includes that, and its first barriers aren't those of the whole molecule. Whether a search finds such a form is partly chance, and can make similar precursors' binding differ by over 2 eV. The precursor's carbon has no sink in the model's main runs, so any that stays shuts the face, and limits the growth by assumption. A lack of deposition by the precursor alone, or a window's upper end, is therefore no sign that it's stable. In the other limit, if its carbon can also become graphite with no barrier, which may be too easy, the precursor alone still stops up to 650 °C in rev-vdW-DF2. Other residues, or fragments that don't reach bare C, can still shut the face, so that is no sign of stability either. CuF leaves as fast as its vapour pressure in the model allows at 625 to 650 °C in r²SCAN+rVV10. That rate is an upper bound, and the pressure can be several powers of ten off, so any etching, onset or end of growth there is unsure. Up to 400 °C the film is etched as CuI in only some functionals (375 to 400 °C in RPBE), so that may be their error. At 375 °C that gas's vapour pressure is about 1e-5 Pa in rev-vdW-DF2, 1e-8 Pa in r²SCAN+rVV10, 1e-5 Pa in optB88-vdW and 1e2 Pa in RPBE.", "rev-vdW-DF2": 323.0}, {"member": "CH3CH2OH", "note": "None up to 923 K in r²SCAN+rVV10 and RPBE. Perhaps lower in rev-vdW-DF2 and optB88-vdW. The cycles already deposit from 348 K in r²SCAN+rVV10 (solid C), and only the favouring of that solid keeps this from counting. How much of it would form wasn't calculated. As the precursor lands, a ligand already lets go of much of its hold on the metal, so its binding includes that, and its first barriers aren't those of the whole molecule. Whether a search finds such a form is partly chance, and can make similar precursors' binding differ by over 2 eV. The precursor's carbon has no sink in the model's main runs, so any that stays shuts the face, and limits the growth by assumption. A lack of deposition by the precursor alone, or a window's upper end, is therefore no sign that it's stable. In the other limit, if its carbon can also become graphite with no barrier, which may be too easy, the precursor alone still stops up to 650 °C in rev-vdW-DF2. Other residues, or fragments that don't reach bare C, can still shut the face, so that is no sign of stability either. At 200 °C in r²SCAN+rVV10 the cycles don't settle, but swing, and their mean is given. Such swings need the model's uniform layer, and may not be real.", "rev-vdW-DF2": 323.0, "optB88-vdW": 323.0}, {"member": "H2", "note": "None up to 923 K in RPBE. Perhaps lower in rev-vdW-DF2. The cycles already deposit from 398 K in optB88-vdW (solid C), and only the favouring of that solid keeps this from counting. How much of it would form wasn't calculated. As the precursor lands, a ligand already lets go of much of its hold on the metal, so its binding includes that, and its first barriers aren't those of the whole molecule. Whether a search finds such a form is partly chance, and can make similar precursors' binding differ by over 2 eV. The precursor's carbon has no sink in the model's main runs, so any that stays shuts the face, and limits the growth by assumption. A lack of deposition by the precursor alone, or a window's upper end, is therefore no sign that it's stable. In the other limit, if its carbon can also become graphite with no barrier, which may be too easy, the precursor alone still stops up to 650 °C in rev-vdW-DF2. Other residues, or fragments that don't reach bare C, can still shut the face, so that is no sign of stability either. ", "rev-vdW-DF2": 323.0, "optB88-vdW": 723.0}, {"member": "H2O", "note": "None up to 923 K in RPBE. How much of it would form wasn't calculated. As the precursor lands, a ligand already lets go of much of its hold on the metal, so its binding includes that, and its first barriers aren't those of the whole molecule. Whether a search finds such a form is partly chance, and can make similar precursors' binding differ by over 2 eV. The precursor's carbon has no sink in the model's main runs, so any that stays shuts the face, and limits the growth by assumption. A lack of deposition by the precursor alone, or a window's upper end, is therefore no sign that it's stable. In the other limit, if its carbon can also become graphite with no barrier, which may be too easy, the precursor alone still stops up to 650 °C in rev-vdW-DF2. Other residues, or fragments that don't reach bare C, can still shut the face, so that is no sign of stability either. Near or below the simulated amounts of O*, DFT's layers rebuild the face or react, so their saturation is unsure, and a real face may go on reacting.", "rev-vdW-DF2": 723.0, "r²SCAN+rVV10": 698.0, "optB88-vdW": 748.0}, {"member": "H2O2", "note": "None up to 923 K in RPBE. With shared crowding, 723 K. How much of it would form wasn't calculated. At 325 °C rev-vdW-DF2 favours solid C after Cu(hfac)2, by 2.03 eV an atom; and CuO after H2O2, by 0.27 eV an atom. The model keeps such atoms on top, for another dose to remove, so a real film may be less pure, or that solid. As the precursor lands, a ligand already lets go of much of its hold on the metal, so its binding includes that, and its first barriers aren't those of the whole molecule. Whether a search finds such a form is partly chance, and can make similar precursors' binding differ by over 2 eV. The precursor's carbon has no sink in the model's main runs, so any that stays shuts the face, and limits the growth by assumption. A lack of deposition by the precursor alone, or a window's upper end, is therefore no sign that it's stable. In the other limit, if its carbon can also become graphite with no barrier, which may be too easy, the precursor alone still stops up to 650 °C in rev-vdW-DF2. Other residues, or fragments that don't reach bare C, can still shut the face, so that is no sign of stability either. Near or below the simulated amounts of O*, DFT's layers rebuild the face or react, so their saturation is unsure, and a real face may go on reacting.", "rev-vdW-DF2": 523.0, "optB88-vdW": 548.0}, {"member": "HCHO", "note": "None up to 923 K in rev-vdW-DF2, optB88-vdW and RPBE. The cycles already deposit from 898 K in rev-vdW-DF2 (solid C), 698 K in r²SCAN+rVV10 (solid C) and 923 K in optB88-vdW (solid C), and only the favouring of that solid keeps this from counting. How much of it would form wasn't calculated. As the precursor lands, a ligand already lets go of much of its hold on the metal, so its binding includes that, and its first barriers aren't those of the whole molecule. Whether a search finds such a form is partly chance, and can make similar precursors' binding differ by over 2 eV. The precursor's carbon has no sink in the model's main runs, so any that stays shuts the face, and limits the growth by assumption. A lack of deposition by the precursor alone, or a window's upper end, is therefore no sign that it's stable. In the other limit, if its carbon can also become graphite with no barrier, which may be too easy, the precursor alone still stops up to 650 °C in rev-vdW-DF2. Other residues, or fragments that don't reach bare C, can still shut the face, so that is no sign of stability either.", "r²SCAN+rVV10": 748.0}, {"member": "HCOOH", "note": "None up to 923 K in RPBE. Perhaps lower in rev-vdW-DF2, r²SCAN+rVV10 and optB88-vdW. At 250 °C rev-vdW-DF2 favours solid C after Cu(hfac)2, by 1.96 eV an atom. The model keeps such atoms on top, for another dose to remove, so a real film may be less pure, or that solid. As the precursor lands, a ligand already lets go of much of its hold on the metal, so its binding includes that, and its first barriers aren't those of the whole molecule. Whether a search finds such a form is partly chance, and can make similar precursors' binding differ by over 2 eV. The precursor's carbon has no sink in the model's main runs, so any that stays shuts the face, and limits the growth by assumption. A lack of deposition by the precursor alone, or a window's upper end, is therefore no sign that it's stable. In the other limit, if its carbon can also become graphite with no barrier, which may be too easy, the precursor alone still stops up to 650 °C in rev-vdW-DF2. Other residues, or fragments that don't reach bare C, can still shut the face, so that is no sign of stability either.", "rev-vdW-DF2": 323.0, "r²SCAN+rVV10": 323.0, "optB88-vdW": 323.0}, {"member": "HI and then H2", "note": "None up to 923 K in RPBE. Perhaps lower in rev-vdW-DF2. With shared crowding, none. The cycles already deposit from 348 K in optB88-vdW (solid CuI), and only the favouring of that solid keeps this from counting. How much of it would form wasn't calculated. As the precursor lands, a ligand already lets go of much of its hold on the metal, so its binding includes that, and its first barriers aren't those of the whole molecule. Whether a search finds such a form is partly chance, and can make similar precursors' binding differ by over 2 eV. The precursor's carbon has no sink in the model's main runs, so any that stays shuts the face, and limits the growth by assumption. A lack of deposition by the precursor alone, or a window's upper end, is therefore no sign that it's stable. In the other limit, if its carbon can also become graphite with no barrier, which may be too easy, the precursor alone still stops up to 650 °C in rev-vdW-DF2. Other residues, or fragments that don't reach bare C, can still shut the face, so that is no sign of stability either. CuF leaves as fast as its vapour pressure in the model allows at 625 to 650 °C in r²SCAN+rVV10. That rate is an upper bound, and the pressure can be several powers of ten off, so any etching, onset or end of growth there is unsure. Up to 400 °C the film is etched as CuI in only some functionals (250 to 400 °C in RPBE), so that may be their error. At 250 °C that gas's vapour pressure is about 1e-9 Pa in rev-vdW-DF2, 1e-13 Pa in r²SCAN+rVV10, 1e-9 Pa in optB88-vdW and 1e-1 Pa in RPBE.", "rev-vdW-DF2": 323.0}, {"member": "N2H4", "note": "None up to 923 K in RPBE. With shared crowding, 823 K. How much of it would form wasn't calculated. As the precursor lands, a ligand already lets go of much of its hold on the metal, so its binding includes that, and its first barriers aren't those of the whole molecule. Whether a search finds such a form is partly chance, and can make similar precursors' binding differ by over 2 eV. The precursor's carbon has no sink in the model's main runs, so any that stays shuts the face, and limits the growth by assumption. A lack of deposition by the precursor alone, or a window's upper end, is therefore no sign that it's stable. In the other limit, if its carbon can also become graphite with no barrier, which may be too easy, the precursor alone still stops up to 650 °C in rev-vdW-DF2. Other residues, or fragments that don't reach bare C, can still shut the face, so that is no sign of stability either. Near or below the simulated amounts of N*, DFT's layers rebuild the face or react, so their saturation is unsure, and a real face may go on reacting.", "rev-vdW-DF2": 798.0, "r²SCAN+rVV10": 823.0, "optB88-vdW": 798.0}, {"member": "N2O", "note": "None up to 923 K in r²SCAN+rVV10, optB88-vdW and RPBE. With shared crowding, 898 K. At 650 °C rev-vdW-DF2 favours solid C after Cu(hfac)2, by 1.23 eV an atom. The model keeps such atoms on top, for another dose to remove, so a real film may be less pure, or that solid. As the precursor lands, a ligand already lets go of much of its hold on the metal, so its binding includes that, and its first barriers aren't those of the whole molecule. Whether a search finds such a form is partly chance, and can make similar precursors' binding differ by over 2 eV. The precursor's carbon has no sink in the model's main runs, so any that stays shuts the face, and limits the growth by assumption. A lack of deposition by the precursor alone, or a window's upper end, is therefore no sign that it's stable. In the other limit, if its carbon can also become graphite with no barrier, which may be too easy, the precursor alone still stops up to 650 °C in rev-vdW-DF2. Other residues, or fragments that don't reach bare C, can still shut the face, so that is no sign of stability either. Near or below the simulated amounts of O*, DFT's layers rebuild the face or react, so their saturation is unsure, and a real face may go on reacting.", "rev-vdW-DF2": 923.0}, {"member": "NH3", "note": "None up to 923 K in RPBE. The cycles already deposit from 748 K in rev-vdW-DF2 (solid C), 723 K in r²SCAN+rVV10 (solid C) and 748 K in optB88-vdW (solid C), and only the favouring of that solid keeps this from counting. How much of it would form wasn't calculated. As the precursor lands, a ligand already lets go of much of its hold on the metal, so its binding includes that, and its first barriers aren't those of the whole molecule. Whether a search finds such a form is partly chance, and can make similar precursors' binding differ by over 2 eV. The precursor's carbon has no sink in the model's main runs, so any that stays shuts the face, and limits the growth by assumption. A lack of deposition by the precursor alone, or a window's upper end, is therefore no sign that it's stable. In the other limit, if its carbon can also become graphite with no barrier, which may be too easy, the precursor alone still stops up to 650 °C in rev-vdW-DF2. Other residues, or fragments that don't reach bare C, can still shut the face, so that is no sign of stability either.", "rev-vdW-DF2": 823.0, "r²SCAN+rVV10": 798.0, "optB88-vdW": 848.0}, {"member": "NH3 and then H2", "note": "None up to 923 K in RPBE. Perhaps lower in rev-vdW-DF2. How much of it would form wasn't calculated. As the precursor lands, a ligand already lets go of much of its hold on the metal, so its binding includes that, and its first barriers aren't those of the whole molecule. Whether a search finds such a form is partly chance, and can make similar precursors' binding differ by over 2 eV. The precursor's carbon has no sink in the model's main runs, so any that stays shuts the face, and limits the growth by assumption. A lack of deposition by the precursor alone, or a window's upper end, is therefore no sign that it's stable. In the other limit, if its carbon can also become graphite with no barrier, which may be too easy, the precursor alone still stops up to 650 °C in rev-vdW-DF2. Other residues, or fragments that don't reach bare C, can still shut the face, so that is no sign of stability either. ", "rev-vdW-DF2": 323.0, "optB88-vdW": 723.0}, {"member": "O2", "note": "None up to 923 K in r²SCAN+rVV10, optB88-vdW and RPBE. With shared crowding, 898 K. At 650 °C rev-vdW-DF2 favours solid C after Cu(hfac)2, by 1.21 eV an atom; and Cu2O after O2, by 0.15 eV an atom. The model keeps such atoms on top, for another dose to remove, so a real film may be less pure, or that solid. With O2 or O3 alone, all 12 checked published processes of Co, Cu, Ni and W gave oxides, which can't grow in these cycles, so the growth of metallic Cu is probably false. As the precursor lands, a ligand already lets go of much of its hold on the metal, so its binding includes that, and its first barriers aren't those of the whole molecule. Whether a search finds such a form is partly chance, and can make similar precursors' binding differ by over 2 eV. The precursor's carbon has no sink in the model's main runs, so any that stays shuts the face, and limits the growth by assumption. A lack of deposition by the precursor alone, or a window's upper end, is therefore no sign that it's stable. In the other limit, if its carbon can also become graphite with no barrier, which may be too easy, the precursor alone still stops up to 650 °C in rev-vdW-DF2. Other residues, or fragments that don't reach bare C, can still shut the face, so that is no sign of stability either. Near or below the simulated amounts of O*, DFT's layers rebuild the face or react, so their saturation is unsure, and a real face may go on reacting.", "rev-vdW-DF2": 923.0}, {"member": "O2 and then H2", "note": "None up to 923 K in RPBE. How much of it would form wasn't calculated. At 400 °C rev-vdW-DF2 favours solid C after Cu(hfac)2, by 1.38 eV an atom; and C after O2, by 2.07 eV an atom. The model keeps such atoms on top, for another dose to remove, so a real film may be less pure, or that solid. As the precursor lands, a ligand already lets go of much of its hold on the metal, so its binding includes that, and its first barriers aren't those of the whole molecule. Whether a search finds such a form is partly chance, and can make similar precursors' binding differ by over 2 eV. The precursor's carbon has no sink in the model's main runs, so any that stays shuts the face, and limits the growth by assumption. A lack of deposition by the precursor alone, or a window's upper end, is therefore no sign that it's stable. In the other limit, if its carbon can also become graphite with no barrier, which may be too easy, the precursor alone still stops up to 650 °C in rev-vdW-DF2. Other residues, or fragments that don't reach bare C, can still shut the face, so that is no sign of stability either. At 225 °C in optB88-vdW the cycles don't settle, but swing, and their mean is given. Such swings need the model's uniform layer, and may not be real. Near or below the simulated amounts of O*, DFT's layers rebuild the face or react, so their saturation is unsure, and a real face may go on reacting.", "optB88-vdW": 498.0}, {"member": "O2 and then NH3", "note": "None up to 923 K in RPBE. With shared crowding, 623 K. How much of it would form wasn't calculated. At 400 °C rev-vdW-DF2 favours solid C after Cu(hfac)2, by 1.39 eV an atom; and C after O2, by 2.07 eV an atom. The model keeps such atoms on top, for another dose to remove, so a real film may be less pure, or that solid. As the precursor lands, a ligand already lets go of much of its hold on the metal, so its binding includes that, and its first barriers aren't those of the whole molecule. Whether a search finds such a form is partly chance, and can make similar precursors' binding differ by over 2 eV. The precursor's carbon has no sink in the model's main runs, so any that stays shuts the face, and limits the growth by assumption. A lack of deposition by the precursor alone, or a window's upper end, is therefore no sign that it's stable. In the other limit, if its carbon can also become graphite with no barrier, which may be too easy, the precursor alone still stops up to 650 °C in rev-vdW-DF2. Other residues, or fragments that don't reach bare C, can still shut the face, so that is no sign of stability either. At 200 to 300 °C in r²SCAN+rVV10 the cycles don't settle, but swing, and their mean is given. Such swings need the model's uniform layer, and may not be real. Near or below the simulated amounts of NH* and O*, DFT's layers rebuild the face or react, so their saturation is unsure, and a real face may go on reacting."}, {"member": "O3", "note": "None up to 923 K in r²SCAN+rVV10, optB88-vdW and RPBE. With shared crowding, 898 K. At 650 °C rev-vdW-DF2 favours solid C after Cu(hfac)2, by 1.21 eV an atom; and CuO after O3, by 0.49 eV an atom. The model keeps such atoms on top, for another dose to remove, so a real film may be less pure, or that solid. With O2 or O3 alone, all 12 checked published processes of Co, Cu, Ni and W gave oxides, which can't grow in these cycles, so the growth of metallic Cu is probably false. As the precursor lands, a ligand already lets go of much of its hold on the metal, so its binding includes that, and its first barriers aren't those of the whole molecule. Whether a search finds such a form is partly chance, and can make similar precursors' binding differ by over 2 eV. The precursor's carbon has no sink in the model's main runs, so any that stays shuts the face, and limits the growth by assumption. A lack of deposition by the precursor alone, or a window's upper end, is therefore no sign that it's stable. In the other limit, if its carbon can also become graphite with no barrier, which may be too easy, the precursor alone still stops up to 650 °C in rev-vdW-DF2. Other residues, or fragments that don't reach bare C, can still shut the face, so that is no sign of stability either. CuO leaves as fast as its vapour pressure in the model allows at 600 to 650 °C in RPBE. That rate is an upper bound, and the pressure can be several powers of ten off, so any etching, onset or end of growth there is unsure. Near or below the simulated amounts of O*, DFT's layers rebuild the face or react, so their saturation is unsure, and a real face may go on reacting.", "rev-vdW-DF2": 923.0}, {"member": "O3 and then H2", "note": "None up to 923 K in RPBE. With shared crowding, 798 K. How much of it would form wasn't calculated. At 400 °C rev-vdW-DF2 favours solid C after Cu(hfac)2, by 1.38 eV an atom; and C after O3, by 1.68 eV an atom. The model keeps such atoms on top, for another dose to remove, so a real film may be less pure, or that solid. As the precursor lands, a ligand already lets go of much of its hold on the metal, so its binding includes that, and its first barriers aren't those of the whole molecule. Whether a search finds such a form is partly chance, and can make similar precursors' binding differ by over 2 eV. The precursor's carbon has no sink in the model's main runs, so any that stays shuts the face, and limits the growth by assumption. A lack of deposition by the precursor alone, or a window's upper end, is therefore no sign that it's stable. In the other limit, if its carbon can also become graphite with no barrier, which may be too easy, the precursor alone still stops up to 650 °C in rev-vdW-DF2. Other residues, or fragments that don't reach bare C, can still shut the face, so that is no sign of stability either. CuO leaves as fast as its vapour pressure in the model allows at 600 to 650 °C in RPBE. That rate is an upper bound, and the pressure can be several powers of ten off, so any etching, onset or end of growth there is unsure. At 200 °C in r²SCAN+rVV10; 225 °C in optB88-vdW the cycles don't settle, but swing, and their mean is given. Such swings need the model's uniform layer, and may not be real. Near or below the simulated amounts of O*, DFT's layers rebuild the face or react, so their saturation is unsure, and a real face may go on reacting."}, {"member": "Si2H6", "note": "None up to 923 K in rev-vdW-DF2, r²SCAN+rVV10, optB88-vdW and RPBE. As the precursor lands, a ligand already lets go of much of its hold on the metal, so its binding includes that, and its first barriers aren't those of the whole molecule. Whether a search finds such a form is partly chance, and can make similar precursors' binding differ by over 2 eV. The precursor's carbon has no sink in the model's main runs, so any that stays shuts the face, and limits the growth by assumption. A lack of deposition by the precursor alone, or a window's upper end, is therefore no sign that it's stable. In the other limit, if its carbon can also become graphite with no barrier, which may be too easy, the precursor alone still stops up to 650 °C in rev-vdW-DF2. Other residues, or fragments that don't reach bare C, can still shut the face, so that is no sign of stability either."}, {"member": "SiH(CH3)3", "note": "None up to 923 K in RPBE. Perhaps lower in rev-vdW-DF2, r²SCAN+rVV10 and optB88-vdW. With shared crowding, none. As the precursor lands, a ligand already lets go of much of its hold on the metal, so its binding includes that, and its first barriers aren't those of the whole molecule. Whether a search finds such a form is partly chance, and can make similar precursors' binding differ by over 2 eV. The precursor's carbon has no sink in the model's main runs, so any that stays shuts the face, and limits the growth by assumption. A lack of deposition by the precursor alone, or a window's upper end, is therefore no sign that it's stable. In the other limit, if its carbon can also become graphite with no barrier, which may be too easy, the precursor alone still stops up to 650 °C in rev-vdW-DF2. Other residues, or fragments that don't reach bare C, can still shut the face, so that is no sign of stability either.", "rev-vdW-DF2": 323.0, "r²SCAN+rVV10": 323.0, "optB88-vdW": 323.0}, {"member": "SiH4", "note": "None up to 923 K in rev-vdW-DF2, r²SCAN+rVV10, optB88-vdW and RPBE. As the precursor lands, a ligand already lets go of much of its hold on the metal, so its binding includes that, and its first barriers aren't those of the whole molecule. Whether a search finds such a form is partly chance, and can make similar precursors' binding differ by over 2 eV. The precursor's carbon has no sink in the model's main runs, so any that stays shuts the face, and limits the growth by assumption. A lack of deposition by the precursor alone, or a window's upper end, is therefore no sign that it's stable. In the other limit, if its carbon can also become graphite with no barrier, which may be too easy, the precursor alone still stops up to 650 °C in rev-vdW-DF2. Other residues, or fragments that don't reach bare C, can still shut the face, so that is no sign of stability either."}, {"member": "Zn(C2H5)2", "note": "None up to 923 K in RPBE. Perhaps lower in rev-vdW-DF2 and optB88-vdW. The cycles already deposit from 323 K in r²SCAN+rVV10 (solid C), and only the favouring of that solid keeps this from counting. How much of it would form wasn't calculated. At 75 °C rev-vdW-DF2 favours solid ZnF2 after Cu(hfac)2, by 0.40 eV an atom; and Cu5Zn8 after Zn(C2H5)2, by 0.07 eV an atom. The model keeps such atoms on top, for another dose to remove, so a real film may be less pure, or that solid. As the precursor lands, a ligand already lets go of much of its hold on the metal, so its binding includes that, and its first barriers aren't those of the whole molecule. Whether a search finds such a form is partly chance, and can make similar precursors' binding differ by over 2 eV. The precursor's carbon has no sink in the model's main runs, so any that stays shuts the face, and limits the growth by assumption. A lack of deposition by the precursor alone, or a window's upper end, is therefore no sign that it's stable. In the other limit, if its carbon can also become graphite with no barrier, which may be too easy, the precursor alone still stops up to 650 °C in rev-vdW-DF2. Other residues, or fragments that don't reach bare C, can still shut the face, so that is no sign of stability either. Zn leaves as fast as its vapour pressure in the model allows at 100 °C in rev-vdW-DF2; 200 to 650 °C in r²SCAN+rVV10. That rate is an upper bound, and the pressure can be several powers of ten off, so any etching, onset or end of growth there is unsure.", "rev-vdW-DF2": 323.0, "r²SCAN+rVV10": 923.0, "optB88-vdW": 323.0}, {"member": "chd", "note": "None up to 923 K in RPBE. Perhaps lower in rev-vdW-DF2 and optB88-vdW. At 200 °C rev-vdW-DF2 favours solid C after Cu(hfac)2, by 1.97 eV an atom. The model keeps such atoms on top, for another dose to remove, so a real film may be less pure, or that solid. As the precursor lands, a ligand already lets go of much of its hold on the metal, so its binding includes that, and its first barriers aren't those of the whole molecule. Whether a search finds such a form is partly chance, and can make similar precursors' binding differ by over 2 eV. The precursor's carbon has no sink in the model's main runs, so any that stays shuts the face, and limits the growth by assumption. A lack of deposition by the precursor alone, or a window's upper end, is therefore no sign that it's stable. In the other limit, if its carbon can also become graphite with no barrier, which may be too easy, the precursor alone still stops up to 650 °C in rev-vdW-DF2. Other residues, or fragments that don't reach bare C, can still shut the face, so that is no sign of stability either. At 100 °C in r²SCAN+rVV10, where no growth is given, Cu starts to deposit within 200 more cycles, though perhaps not as the pure film. A functional was run so long at one temperature at most, so growth may start late at others too.", "rev-vdW-DF2": 323.0, "r²SCAN+rVV10": 398.0, "optB88-vdW": 323.0}]}, {"quantity": "the width of the film's window of self-limited growth up to 400 °C, in K (25 for each temperature in it)", "methods_and_checks": ["Our own mean-field simulations of thermal ALD on one face of the film, every 25 °C from 50 to 650 °C, with rate constants from plane-wave DFT: rev-vdW-DF2's structures and vibrations, and each functional's single points. Doses are 10 Pa of the precursor for 2 s and 100 Pa of each co-reactant for 10 s. optB88-vdW is close kin to rev-vdW-DF2, and RPBE has no dispersion, which can give a molecule a false barrier to landing. The model has only the film's own surface and buries free carbon only where a quantity says so, so it can miss the decomposition that ends a real window. It assumes that by-products never return, so that an uphill cycle can run, that a dose of Si or B limits itself, and that just one layer of a compound film can react in a cycle, and mixes freely. It also assumes that H and a co-reactant's own species don't crowd the precursor's, though in DFT's layers they do. Many windows rest on that, so a note gives rev-vdW-DF2's value with shared crowding where it differs. Each cycle has its own list of steps, whose choice can change a carbon-bearing precursor's growth hundreds of times, and decide whether there is any. A full layer can jam, since a step's products need their whole size in it, which can give a false lack of growth. Growth can be very sensitive to those sizes: making one residue 7% smaller cut one cycle's a hundredfold, and giving fragments that differ only in H their own sizes, in place of one, moved some onsets by over 200 K, in several functionals alike. Growth counts as the film's where it's near its composition, the precursor doesn't go on depositing with its residues, and no one foreign solid stays favoured, with over one atom a nm² of its foreign elements on the face, through all the doses (in unlimited growth, the precursor's) of the last cycle, or of most of the last ones where they swing. One usually is after some dose, so a real film may be impure. Growth doesn't count as self-limited where a longer dose of the precursor, or of a co-reactant with Al or Zn, was found to raise the deposit steeply, to several layers. All four functionals put every checked deposition from a halide, a carbonyl or RuO4 too far uphill, by about half of its enthalpy's mean size, so a lack of growth, or etching, may be false even where they agree. This model missed our pass mark against published processes (70% of each outcome right, and temperatures within 50 K, better than guessing their median and 75% in order). So did an earlier version, whose cases guided its changes. It ran at its own doses, on flat faces, and is fitted to no case, but wasn't built blind to any. Growth counted, self-limited or not, at any temperature that the paper tried, unless one foreign solid stayed favoured. The figures are rev-vdW-DF2's. Its new cases are too few for a pass. Of 6 processes that grew the metal, it grew it in 3, but all of those are just old cases with one more dose. In 6 that grew an oxide or a nitride, it grew no metal, but nothing else either. For 7 precursors, its temperatures of decomposition were a mean 219 K from the published ones (42% of the absolute temperature; +162 K with its sign), or 120 K (23%; +40 K) if their carbon can become graphite, against 85 K for guessing their median. Many of the published ones are only upper bounds, and one is disputed. On the old cases, which are no test of the changes, it grew the metal in 19 of the 24 that did (RPBE in 4, and rev-vdW-DF2 in 2 if every adsorbate crowds every other), and wrongly in 3 of the 11 that didn't. It was off by 78 K (16%; +58 K) in 18 lowest reported temperatures of growth, against 47 K for guessing, and by 267 K (50%; +255 K) in 8 of decomposition, or 126 K (24%; +37 K) with graphite, against 86 K. Temperatures outside 50 to 650 °C count as those ends, and without graphite 9 of the 15 precursors didn't decompose below 650 °C. Most of the processes that grew the metal burn the ligands of Ru, Rh or Ir, and none confirms the model's growth from a chloride, or of a silicide or an aluminide. The model also missed our pass mark on published processes for Co, Cu, Ni, Pt, W and four nitrides, with no silicide or aluminide among them. They were listed beforehand, but the model was then changed after runs on closely related cycles, and a few weren't calculated. In rev-vdW-DF2 it grew the metal in 13 of 15 that did (7 if every adsorbate crowds every other, and 4 in RPBE), though two of those were only a Cu precursor's own decomposition. The count stayed at 13 until more of nitrogen's steps were added, which made it 14, but that came after these results had been seen, so the gain is no test. It grew the metal in just 2 of 12 more that had been set aside as poorer tests. It grew a conducting nitride in 2 of 10 that did, and only from 450 °C. Of 28 that gave an oxide, another nitride or nothing, it wrongly grew the conductor in 11 (4 with that crowding), and nothing in 14. With O₂ or O₃ as the only co-reactant, all 12 processes of Co, Cu, Ni and W really gave oxides, but it gave the metal in 7. It was off by a mean 122 K (23% of the absolute temperature; +89 K with its sign) in 11 lowest reported temperatures of growth, most of all on the nitrides, against 79 K for guessing their median. In 11 temperatures of decomposition, many only bounds and none on Cu or Ni, it was off by 264 K (51%; +264 K), or 135 K (26%; +84 K) with graphite, against 66 K. Those figures count as 650 °C the 2 that didn't grow below that, and the 7 that didn't decompose (1 with graphite)."], "members": [{"member": "(CH3)2NNH2", "note": "As the precursor lands, a ligand already lets go of much of its hold on the metal, so its binding includes that, and its first barriers aren't those of the whole molecule. Whether a search finds such a form is partly chance, and can make similar precursors' binding differ by over 2 eV. The precursor's carbon has no sink in the model's main runs, so any that stays shuts the face, and limits the growth by assumption. A lack of deposition by the precursor alone, or a window's upper end, is therefore no sign that it's stable. In the other limit, if its carbon can also become graphite with no barrier, which may be too easy, the precursor alone still stops up to 650 °C in rev-vdW-DF2. Other residues, or fragments that don't reach bare C, can still shut the face, so that is no sign of stability either. At 200 to 250 °C in r²SCAN+rVV10 the cycles don't settle, but swing, and their mean is given. Such swings need the model's uniform layer, and may not be real. Near or below the simulated amounts of NH* and N*, DFT's layers rebuild the face or react, so their saturation is unsure, and a real face may go on reacting.", "rev-vdW-DF2": 0.0, "r²SCAN+rVV10": 0.0, "optB88-vdW": 75.0, "RPBE": 0.0}, {"member": "(CH3)3CNH2", "note": "As the precursor lands, a ligand already lets go of much of its hold on the metal, so its binding includes that, and its first barriers aren't those of the whole molecule. Whether a search finds such a form is partly chance, and can make similar precursors' binding differ by over 2 eV. The precursor's carbon has no sink in the model's main runs, so any that stays shuts the face, and limits the growth by assumption. A lack of deposition by the precursor alone, or a window's upper end, is therefore no sign that it's stable. In the other limit, if its carbon can also become graphite with no barrier, which may be too easy, the precursor alone still stops up to 650 °C in rev-vdW-DF2. Other residues, or fragments that don't reach bare C, can still shut the face, so that is no sign of stability either.", "rev-vdW-DF2": 0.0, "r²SCAN+rVV10": 0.0, "optB88-vdW": 0.0, "RPBE": 0.0}, {"member": "Al(CH3)3", "note": "As the precursor lands, a ligand already lets go of much of its hold on the metal, so its binding includes that, and its first barriers aren't those of the whole molecule. Whether a search finds such a form is partly chance, and can make similar precursors' binding differ by over 2 eV. The precursor's carbon has no sink in the model's main runs, so any that stays shuts the face, and limits the growth by assumption. A lack of deposition by the precursor alone, or a window's upper end, is therefore no sign that it's stable. In the other limit, if its carbon can also become graphite with no barrier, which may be too easy, the precursor alone still stops up to 650 °C in rev-vdW-DF2. Other residues, or fragments that don't reach bare C, can still shut the face, so that is no sign of stability either. ", "rev-vdW-DF2": 0.0, "r²SCAN+rVV10": 0.0, "RPBE": 0.0}, {"member": "AlH3(N(CH3)3)", "note": "As the precursor lands, a ligand already lets go of much of its hold on the metal, so its binding includes that, and its first barriers aren't those of the whole molecule. Whether a search finds such a form is partly chance, and can make similar precursors' binding differ by over 2 eV. The precursor's carbon has no sink in the model's main runs, so any that stays shuts the face, and limits the growth by assumption. A lack of deposition by the precursor alone, or a window's upper end, is therefore no sign that it's stable. In the other limit, if its carbon can also become graphite with no barrier, which may be too easy, the precursor alone still stops up to 650 °C in rev-vdW-DF2. Other residues, or fragments that don't reach bare C, can still shut the face, so that is no sign of stability either.", "rev-vdW-DF2": 0.0, "r²SCAN+rVV10": 0.0, "optB88-vdW": 0.0, "RPBE": 0.0}, {"member": "B2H6", "note": "As the precursor lands, a ligand already lets go of much of its hold on the metal, so its binding includes that, and its first barriers aren't those of the whole molecule. Whether a search finds such a form is partly chance, and can make similar precursors' binding differ by over 2 eV. The precursor's carbon has no sink in the model's main runs, so any that stays shuts the face, and limits the growth by assumption. A lack of deposition by the precursor alone, or a window's upper end, is therefore no sign that it's stable. In the other limit, if its carbon can also become graphite with no barrier, which may be too easy, the precursor alone still stops up to 650 °C in rev-vdW-DF2. Other residues, or fragments that don't reach bare C, can still shut the face, so that is no sign of stability either.", "rev-vdW-DF2": 75.0, "r²SCAN+rVV10": 25.0, "optB88-vdW": 100.0, "RPBE": 0.0}, {"member": "CH3CH(CH3)OH", "note": "As the precursor lands, a ligand already lets go of much of its hold on the metal, so its binding includes that, and its first barriers aren't those of the whole molecule. Whether a search finds such a form is partly chance, and can make similar precursors' binding differ by over 2 eV. The precursor's carbon has no sink in the model's main runs, so any that stays shuts the face, and limits the growth by assumption. A lack of deposition by the precursor alone, or a window's upper end, is therefore no sign that it's stable. In the other limit, if its carbon can also become graphite with no barrier, which may be too easy, the precursor alone still stops up to 650 °C in rev-vdW-DF2. Other residues, or fragments that don't reach bare C, can still shut the face, so that is no sign of stability either.", "rev-vdW-DF2": 0.0, "r²SCAN+rVV10": 0.0, "optB88-vdW": 0.0, "RPBE": 0.0}, {"member": "CH3CH2I and then H2", "note": "With shared crowding, 0 K. As the precursor lands, a ligand already lets go of much of its hold on the metal, so its binding includes that, and its first barriers aren't those of the whole molecule. Whether a search finds such a form is partly chance, and can make similar precursors' binding differ by over 2 eV. The precursor's carbon has no sink in the model's main runs, so any that stays shuts the face, and limits the growth by assumption. A lack of deposition by the precursor alone, or a window's upper end, is therefore no sign that it's stable. In the other limit, if its carbon can also become graphite with no barrier, which may be too easy, the precursor alone still stops up to 650 °C in rev-vdW-DF2. Other residues, or fragments that don't reach bare C, can still shut the face, so that is no sign of stability either. CuF leaves as fast as its vapour pressure in the model allows at 625 to 650 °C in r²SCAN+rVV10. That rate is an upper bound, and the pressure can be several powers of ten off, so any etching, onset or end of growth there is unsure. Up to 400 °C the film is etched as CuI in only some functionals (375 to 400 °C in RPBE), so that may be their error. At 375 °C that gas's vapour pressure is about 1e-5 Pa in rev-vdW-DF2, 1e-8 Pa in r²SCAN+rVV10, 1e-5 Pa in optB88-vdW and 1e2 Pa in RPBE.", "rev-vdW-DF2": 125.0, "r²SCAN+rVV10": 250.0, "optB88-vdW": 25.0, "RPBE": 0.0}, {"member": "CH3CH2OH", "note": "As the precursor lands, a ligand already lets go of much of its hold on the metal, so its binding includes that, and its first barriers aren't those of the whole molecule. Whether a search finds such a form is partly chance, and can make similar precursors' binding differ by over 2 eV. The precursor's carbon has no sink in the model's main runs, so any that stays shuts the face, and limits the growth by assumption. A lack of deposition by the precursor alone, or a window's upper end, is therefore no sign that it's stable. In the other limit, if its carbon can also become graphite with no barrier, which may be too easy, the precursor alone still stops up to 650 °C in rev-vdW-DF2. Other residues, or fragments that don't reach bare C, can still shut the face, so that is no sign of stability either. At 200 °C in r²SCAN+rVV10 the cycles don't settle, but swing, and their mean is given. Such swings need the model's uniform layer, and may not be real.", "rev-vdW-DF2": 75.0, "r²SCAN+rVV10": 0.0, "optB88-vdW": 75.0, "RPBE": 0.0}, {"member": "H2", "note": "With shared crowding, 50 K. As the precursor lands, a ligand already lets go of much of its hold on the metal, so its binding includes that, and its first barriers aren't those of the whole molecule. Whether a search finds such a form is partly chance, and can make similar precursors' binding differ by over 2 eV. The precursor's carbon has no sink in the model's main runs, so any that stays shuts the face, and limits the growth by assumption. A lack of deposition by the precursor alone, or a window's upper end, is therefore no sign that it's stable. In the other limit, if its carbon can also become graphite with no barrier, which may be too easy, the precursor alone still stops up to 650 °C in rev-vdW-DF2. Other residues, or fragments that don't reach bare C, can still shut the face, so that is no sign of stability either. ", "rev-vdW-DF2": 100.0, "r²SCAN+rVV10": 275.0, "optB88-vdW": 0.0, "RPBE": 0.0}, {"member": "H2O", "note": "As the precursor lands, a ligand already lets go of much of its hold on the metal, so its binding includes that, and its first barriers aren't those of the whole molecule. Whether a search finds such a form is partly chance, and can make similar precursors' binding differ by over 2 eV. The precursor's carbon has no sink in the model's main runs, so any that stays shuts the face, and limits the growth by assumption. A lack of deposition by the precursor alone, or a window's upper end, is therefore no sign that it's stable. In the other limit, if its carbon can also become graphite with no barrier, which may be too easy, the precursor alone still stops up to 650 °C in rev-vdW-DF2. Other residues, or fragments that don't reach bare C, can still shut the face, so that is no sign of stability either. Near or below the simulated amounts of O*, DFT's layers rebuild the face or react, so their saturation is unsure, and a real face may go on reacting.", "rev-vdW-DF2": 0.0, "r²SCAN+rVV10": 0.0, "optB88-vdW": 0.0, "RPBE": 0.0}, {"member": "H2O2", "note": "With shared crowding, 0 K. At 325 °C rev-vdW-DF2 favours solid C after Cu(hfac)2, by 2.03 eV an atom; and CuO after H2O2, by 0.27 eV an atom. The model keeps such atoms on top, for another dose to remove, so a real film may be less pure, or that solid. As the precursor lands, a ligand already lets go of much of its hold on the metal, so its binding includes that, and its first barriers aren't those of the whole molecule. Whether a search finds such a form is partly chance, and can make similar precursors' binding differ by over 2 eV. The precursor's carbon has no sink in the model's main runs, so any that stays shuts the face, and limits the growth by assumption. A lack of deposition by the precursor alone, or a window's upper end, is therefore no sign that it's stable. In the other limit, if its carbon can also become graphite with no barrier, which may be too easy, the precursor alone still stops up to 650 °C in rev-vdW-DF2. Other residues, or fragments that don't reach bare C, can still shut the face, so that is no sign of stability either. Near or below the simulated amounts of O*, DFT's layers rebuild the face or react, so their saturation is unsure, and a real face may go on reacting.", "rev-vdW-DF2": 175.0, "r²SCAN+rVV10": 125.0, "optB88-vdW": 150.0, "RPBE": 0.0}, {"member": "HCHO", "note": "As the precursor lands, a ligand already lets go of much of its hold on the metal, so its binding includes that, and its first barriers aren't those of the whole molecule. Whether a search finds such a form is partly chance, and can make similar precursors' binding differ by over 2 eV. The precursor's carbon has no sink in the model's main runs, so any that stays shuts the face, and limits the growth by assumption. A lack of deposition by the precursor alone, or a window's upper end, is therefore no sign that it's stable. In the other limit, if its carbon can also become graphite with no barrier, which may be too easy, the precursor alone still stops up to 650 °C in rev-vdW-DF2. Other residues, or fragments that don't reach bare C, can still shut the face, so that is no sign of stability either.", "rev-vdW-DF2": 0.0, "r²SCAN+rVV10": 0.0, "optB88-vdW": 0.0, "RPBE": 0.0}, {"member": "HCOOH", "note": "At 250 °C rev-vdW-DF2 favours solid C after Cu(hfac)2, by 1.96 eV an atom. The model keeps such atoms on top, for another dose to remove, so a real film may be less pure, or that solid. As the precursor lands, a ligand already lets go of much of its hold on the metal, so its binding includes that, and its first barriers aren't those of the whole molecule. Whether a search finds such a form is partly chance, and can make similar precursors' binding differ by over 2 eV. The precursor's carbon has no sink in the model's main runs, so any that stays shuts the face, and limits the growth by assumption. A lack of deposition by the precursor alone, or a window's upper end, is therefore no sign that it's stable. In the other limit, if its carbon can also become graphite with no barrier, which may be too easy, the precursor alone still stops up to 650 °C in rev-vdW-DF2. Other residues, or fragments that don't reach bare C, can still shut the face, so that is no sign of stability either.", "rev-vdW-DF2": 350.0, "r²SCAN+rVV10": 200.0, "optB88-vdW": 325.0, "RPBE": 0.0}, {"member": "HI and then H2", "note": "With shared crowding, 0 K. As the precursor lands, a ligand already lets go of much of its hold on the metal, so its binding includes that, and its first barriers aren't those of the whole molecule. Whether a search finds such a form is partly chance, and can make similar precursors' binding differ by over 2 eV. The precursor's carbon has no sink in the model's main runs, so any that stays shuts the face, and limits the growth by assumption. A lack of deposition by the precursor alone, or a window's upper end, is therefore no sign that it's stable. In the other limit, if its carbon can also become graphite with no barrier, which may be too easy, the precursor alone still stops up to 650 °C in rev-vdW-DF2. Other residues, or fragments that don't reach bare C, can still shut the face, so that is no sign of stability either. CuF leaves as fast as its vapour pressure in the model allows at 625 to 650 °C in r²SCAN+rVV10. That rate is an upper bound, and the pressure can be several powers of ten off, so any etching, onset or end of growth there is unsure. Up to 400 °C the film is etched as CuI in only some functionals (250 to 400 °C in RPBE), so that may be their error. At 250 °C that gas's vapour pressure is about 1e-9 Pa in rev-vdW-DF2, 1e-13 Pa in r²SCAN+rVV10, 1e-9 Pa in optB88-vdW and 1e-1 Pa in RPBE.", "rev-vdW-DF2": 125.0, "r²SCAN+rVV10": 225.0, "optB88-vdW": 100.0, "RPBE": 0.0}, {"member": "N2H4", "note": "As the precursor lands, a ligand already lets go of much of its hold on the metal, so its binding includes that, and its first barriers aren't those of the whole molecule. Whether a search finds such a form is partly chance, and can make similar precursors' binding differ by over 2 eV. The precursor's carbon has no sink in the model's main runs, so any that stays shuts the face, and limits the growth by assumption. A lack of deposition by the precursor alone, or a window's upper end, is therefore no sign that it's stable. In the other limit, if its carbon can also become graphite with no barrier, which may be too easy, the precursor alone still stops up to 650 °C in rev-vdW-DF2. Other residues, or fragments that don't reach bare C, can still shut the face, so that is no sign of stability either. Near or below the simulated amounts of N*, DFT's layers rebuild the face or react, so their saturation is unsure, and a real face may go on reacting.", "rev-vdW-DF2": 0.0, "r²SCAN+rVV10": 0.0, "optB88-vdW": 0.0, "RPBE": 0.0}, {"member": "N2O", "note": "As the precursor lands, a ligand already lets go of much of its hold on the metal, so its binding includes that, and its first barriers aren't those of the whole molecule. Whether a search finds such a form is partly chance, and can make similar precursors' binding differ by over 2 eV. The precursor's carbon has no sink in the model's main runs, so any that stays shuts the face, and limits the growth by assumption. A lack of deposition by the precursor alone, or a window's upper end, is therefore no sign that it's stable. In the other limit, if its carbon can also become graphite with no barrier, which may be too easy, the precursor alone still stops up to 650 °C in rev-vdW-DF2. Other residues, or fragments that don't reach bare C, can still shut the face, so that is no sign of stability either. Near or below the simulated amounts of O*, DFT's layers rebuild the face or react, so their saturation is unsure, and a real face may go on reacting.", "rev-vdW-DF2": 0.0, "r²SCAN+rVV10": 0.0, "optB88-vdW": 0.0, "RPBE": 0.0}, {"member": "NH3", "note": "As the precursor lands, a ligand already lets go of much of its hold on the metal, so its binding includes that, and its first barriers aren't those of the whole molecule. Whether a search finds such a form is partly chance, and can make similar precursors' binding differ by over 2 eV. The precursor's carbon has no sink in the model's main runs, so any that stays shuts the face, and limits the growth by assumption. A lack of deposition by the precursor alone, or a window's upper end, is therefore no sign that it's stable. In the other limit, if its carbon can also become graphite with no barrier, which may be too easy, the precursor alone still stops up to 650 °C in rev-vdW-DF2. Other residues, or fragments that don't reach bare C, can still shut the face, so that is no sign of stability either.", "rev-vdW-DF2": 0.0, "r²SCAN+rVV10": 0.0, "optB88-vdW": 0.0, "RPBE": 0.0}, {"member": "NH3 and then H2", "note": "As the precursor lands, a ligand already lets go of much of its hold on the metal, so its binding includes that, and its first barriers aren't those of the whole molecule. Whether a search finds such a form is partly chance, and can make similar precursors' binding differ by over 2 eV. The precursor's carbon has no sink in the model's main runs, so any that stays shuts the face, and limits the growth by assumption. A lack of deposition by the precursor alone, or a window's upper end, is therefore no sign that it's stable. In the other limit, if its carbon can also become graphite with no barrier, which may be too easy, the precursor alone still stops up to 650 °C in rev-vdW-DF2. Other residues, or fragments that don't reach bare C, can still shut the face, so that is no sign of stability either. ", "rev-vdW-DF2": 25.0, "optB88-vdW": 0.0, "RPBE": 0.0}, {"member": "O2", "note": "With O2 or O3 alone, all 12 checked published processes of Co, Cu, Ni and W gave oxides, which can't grow in these cycles, so the growth of metallic Cu is probably false. As the precursor lands, a ligand already lets go of much of its hold on the metal, so its binding includes that, and its first barriers aren't those of the whole molecule. Whether a search finds such a form is partly chance, and can make similar precursors' binding differ by over 2 eV. The precursor's carbon has no sink in the model's main runs, so any that stays shuts the face, and limits the growth by assumption. A lack of deposition by the precursor alone, or a window's upper end, is therefore no sign that it's stable. In the other limit, if its carbon can also become graphite with no barrier, which may be too easy, the precursor alone still stops up to 650 °C in rev-vdW-DF2. Other residues, or fragments that don't reach bare C, can still shut the face, so that is no sign of stability either. Near or below the simulated amounts of O*, DFT's layers rebuild the face or react, so their saturation is unsure, and a real face may go on reacting.", "rev-vdW-DF2": 0.0, "r²SCAN+rVV10": 0.0, "optB88-vdW": 0.0, "RPBE": 0.0}, {"member": "O2 and then H2", "note": "With shared crowding, 25 K. At 400 °C rev-vdW-DF2 favours solid C after Cu(hfac)2, by 1.38 eV an atom; and C after O2, by 2.07 eV an atom. The model keeps such atoms on top, for another dose to remove, so a real film may be less pure, or that solid. As the precursor lands, a ligand already lets go of much of its hold on the metal, so its binding includes that, and its first barriers aren't those of the whole molecule. Whether a search finds such a form is partly chance, and can make similar precursors' binding differ by over 2 eV. The precursor's carbon has no sink in the model's main runs, so any that stays shuts the face, and limits the growth by assumption. A lack of deposition by the precursor alone, or a window's upper end, is therefore no sign that it's stable. In the other limit, if its carbon can also become graphite with no barrier, which may be too easy, the precursor alone still stops up to 650 °C in rev-vdW-DF2. Other residues, or fragments that don't reach bare C, can still shut the face, so that is no sign of stability either. At 225 °C in optB88-vdW the cycles don't settle, but swing, and their mean is given. Such swings need the model's uniform layer, and may not be real. Near or below the simulated amounts of O*, DFT's layers rebuild the face or react, so their saturation is unsure, and a real face may go on reacting.", "r²SCAN+rVV10": 150.0, "optB88-vdW": 75.0, "RPBE": 0.0}, {"member": "O2 and then NH3", "note": "With shared crowding, 75 K. At 400 °C rev-vdW-DF2 favours solid C after Cu(hfac)2, by 1.39 eV an atom; and C after O2, by 2.07 eV an atom. The model keeps such atoms on top, for another dose to remove, so a real film may be less pure, or that solid. As the precursor lands, a ligand already lets go of much of its hold on the metal, so its binding includes that, and its first barriers aren't those of the whole molecule. Whether a search finds such a form is partly chance, and can make similar precursors' binding differ by over 2 eV. The precursor's carbon has no sink in the model's main runs, so any that stays shuts the face, and limits the growth by assumption. A lack of deposition by the precursor alone, or a window's upper end, is therefore no sign that it's stable. In the other limit, if its carbon can also become graphite with no barrier, which may be too easy, the precursor alone still stops up to 650 °C in rev-vdW-DF2. Other residues, or fragments that don't reach bare C, can still shut the face, so that is no sign of stability either. At 200 to 300 °C in r²SCAN+rVV10 the cycles don't settle, but swing, and their mean is given. Such swings need the model's uniform layer, and may not be real. Near or below the simulated amounts of NH* and O*, DFT's layers rebuild the face or react, so their saturation is unsure, and a real face may go on reacting.", "rev-vdW-DF2": 25.0, "r²SCAN+rVV10": 100.0, "optB88-vdW": 25.0, "RPBE": 0.0}, {"member": "O3", "note": "With O2 or O3 alone, all 12 checked published processes of Co, Cu, Ni and W gave oxides, which can't grow in these cycles, so the growth of metallic Cu is probably false. As the precursor lands, a ligand already lets go of much of its hold on the metal, so its binding includes that, and its first barriers aren't those of the whole molecule. Whether a search finds such a form is partly chance, and can make similar precursors' binding differ by over 2 eV. The precursor's carbon has no sink in the model's main runs, so any that stays shuts the face, and limits the growth by assumption. A lack of deposition by the precursor alone, or a window's upper end, is therefore no sign that it's stable. In the other limit, if its carbon can also become graphite with no barrier, which may be too easy, the precursor alone still stops up to 650 °C in rev-vdW-DF2. Other residues, or fragments that don't reach bare C, can still shut the face, so that is no sign of stability either. CuO leaves as fast as its vapour pressure in the model allows at 600 to 650 °C in RPBE. That rate is an upper bound, and the pressure can be several powers of ten off, so any etching, onset or end of growth there is unsure. Near or below the simulated amounts of O*, DFT's layers rebuild the face or react, so their saturation is unsure, and a real face may go on reacting.", "rev-vdW-DF2": 0.0, "r²SCAN+rVV10": 0.0, "optB88-vdW": 0.0, "RPBE": 0.0}, {"member": "O3 and then H2", "note": "With shared crowding, 0 K. At 400 °C rev-vdW-DF2 favours solid C after Cu(hfac)2, by 1.38 eV an atom; and C after O3, by 1.68 eV an atom. The model keeps such atoms on top, for another dose to remove, so a real film may be less pure, or that solid. As the precursor lands, a ligand already lets go of much of its hold on the metal, so its binding includes that, and its first barriers aren't those of the whole molecule. Whether a search finds such a form is partly chance, and can make similar precursors' binding differ by over 2 eV. The precursor's carbon has no sink in the model's main runs, so any that stays shuts the face, and limits the growth by assumption. A lack of deposition by the precursor alone, or a window's upper end, is therefore no sign that it's stable. In the other limit, if its carbon can also become graphite with no barrier, which may be too easy, the precursor alone still stops up to 650 °C in rev-vdW-DF2. Other residues, or fragments that don't reach bare C, can still shut the face, so that is no sign of stability either. CuO leaves as fast as its vapour pressure in the model allows at 600 to 650 °C in RPBE. That rate is an upper bound, and the pressure can be several powers of ten off, so any etching, onset or end of growth there is unsure. At 200 °C in r²SCAN+rVV10; 225 °C in optB88-vdW the cycles don't settle, but swing, and their mean is given. Such swings need the model's uniform layer, and may not be real. Near or below the simulated amounts of O*, DFT's layers rebuild the face or react, so their saturation is unsure, and a real face may go on reacting.", "r²SCAN+rVV10": 150.0, "RPBE": 0.0}, {"member": "Si2H6", "note": "As the precursor lands, a ligand already lets go of much of its hold on the metal, so its binding includes that, and its first barriers aren't those of the whole molecule. Whether a search finds such a form is partly chance, and can make similar precursors' binding differ by over 2 eV. The precursor's carbon has no sink in the model's main runs, so any that stays shuts the face, and limits the growth by assumption. A lack of deposition by the precursor alone, or a window's upper end, is therefore no sign that it's stable. In the other limit, if its carbon can also become graphite with no barrier, which may be too easy, the precursor alone still stops up to 650 °C in rev-vdW-DF2. Other residues, or fragments that don't reach bare C, can still shut the face, so that is no sign of stability either.", "rev-vdW-DF2": 0.0, "r²SCAN+rVV10": 0.0, "optB88-vdW": 0.0, "RPBE": 0.0}, {"member": "SiH(CH3)3", "note": "With shared crowding, 0 K. As the precursor lands, a ligand already lets go of much of its hold on the metal, so its binding includes that, and its first barriers aren't those of the whole molecule. Whether a search finds such a form is partly chance, and can make similar precursors' binding differ by over 2 eV. The precursor's carbon has no sink in the model's main runs, so any that stays shuts the face, and limits the growth by assumption. A lack of deposition by the precursor alone, or a window's upper end, is therefore no sign that it's stable. In the other limit, if its carbon can also become graphite with no barrier, which may be too easy, the precursor alone still stops up to 650 °C in rev-vdW-DF2. Other residues, or fragments that don't reach bare C, can still shut the face, so that is no sign of stability either.", "rev-vdW-DF2": 75.0, "optB88-vdW": 75.0, "RPBE": 0.0}, {"member": "SiH4", "note": "As the precursor lands, a ligand already lets go of much of its hold on the metal, so its binding includes that, and its first barriers aren't those of the whole molecule. Whether a search finds such a form is partly chance, and can make similar precursors' binding differ by over 2 eV. The precursor's carbon has no sink in the model's main runs, so any that stays shuts the face, and limits the growth by assumption. A lack of deposition by the precursor alone, or a window's upper end, is therefore no sign that it's stable. In the other limit, if its carbon can also become graphite with no barrier, which may be too easy, the precursor alone still stops up to 650 °C in rev-vdW-DF2. Other residues, or fragments that don't reach bare C, can still shut the face, so that is no sign of stability either.", "rev-vdW-DF2": 0.0, "r²SCAN+rVV10": 0.0, "optB88-vdW": 0.0, "RPBE": 0.0}, {"member": "Zn(C2H5)2", "note": "With shared crowding, 225 K. At 75 °C rev-vdW-DF2 favours solid ZnF2 after Cu(hfac)2, by 0.40 eV an atom; and Cu5Zn8 after Zn(C2H5)2, by 0.07 eV an atom. The model keeps such atoms on top, for another dose to remove, so a real film may be less pure, or that solid. As the precursor lands, a ligand already lets go of much of its hold on the metal, so its binding includes that, and its first barriers aren't those of the whole molecule. Whether a search finds such a form is partly chance, and can make similar precursors' binding differ by over 2 eV. The precursor's carbon has no sink in the model's main runs, so any that stays shuts the face, and limits the growth by assumption. A lack of deposition by the precursor alone, or a window's upper end, is therefore no sign that it's stable. In the other limit, if its carbon can also become graphite with no barrier, which may be too easy, the precursor alone still stops up to 650 °C in rev-vdW-DF2. Other residues, or fragments that don't reach bare C, can still shut the face, so that is no sign of stability either. Zn leaves as fast as its vapour pressure in the model allows at 100 °C in rev-vdW-DF2; 200 to 650 °C in r²SCAN+rVV10. That rate is an upper bound, and the pressure can be several powers of ten off, so any etching, onset or end of growth there is unsure.", "r²SCAN+rVV10": 0.0, "optB88-vdW": 25.0, "RPBE": 0.0}, {"member": "chd", "note": "With shared crowding, 275 K. At 200 °C rev-vdW-DF2 favours solid C after Cu(hfac)2, by 1.97 eV an atom. The model keeps such atoms on top, for another dose to remove, so a real film may be less pure, or that solid. As the precursor lands, a ligand already lets go of much of its hold on the metal, so its binding includes that, and its first barriers aren't those of the whole molecule. Whether a search finds such a form is partly chance, and can make similar precursors' binding differ by over 2 eV. The precursor's carbon has no sink in the model's main runs, so any that stays shuts the face, and limits the growth by assumption. A lack of deposition by the precursor alone, or a window's upper end, is therefore no sign that it's stable. In the other limit, if its carbon can also become graphite with no barrier, which may be too easy, the precursor alone still stops up to 650 °C in rev-vdW-DF2. Other residues, or fragments that don't reach bare C, can still shut the face, so that is no sign of stability either. At 100 °C in r²SCAN+rVV10, where no growth is given, Cu starts to deposit within 200 more cycles, though perhaps not as the pure film. A functional was run so long at one temperature at most, so growth may start late at others too.", "rev-vdW-DF2": 300.0, "r²SCAN+rVV10": 225.0, "optB88-vdW": 225.0, "RPBE": 0.0}]}]}